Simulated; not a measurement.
{"material": "P6₃/mmc Mo₂GaC(0001) on Fm-3m SrO(100)", "family": "metals on semiconductors and insulators", "design": {"substrate": "SrO", "film": "Mo2GaC", "fit": 1}, "method": "One abrupt interface between two stoichiometric slabs in vacuum, at 0 K, with the film strained to the substrate. Indices are on the axes of each space group's standard setting. Each crystal was relaxed beforehand in r²SCAN+rVV10 in VASP. The learned potential PET-MAD ranked its faces and endings, and with D3 chose the arrangement, and but for magnetic metals and some other magnets set the film's thinning and inner displacements and each slab's far face, which DFT holds as they are. r²SCAN+rVV10 in our DFT code (PAW, 480 eV, dipole correction) relaxed up to 6 Å on each side of the interface, and the same atoms of each slab alone, for up to three pairs of endings. The values are those of the pair with the highest work of separation less the cost of its two cuts, which is the potential's less what the bare slabs gain in DFT. Band edges are those of the unstrained bulk crystals in HSE06, plus any spin–orbit shift from r²SCAN in VASP, lined up by the atoms' potentials in each slab's middle, and followed to the interface along any field there.", "check_against_measurements": {"summary": "The barriers were compared with published measurements on 249 pairs, whatever face was measured and with a pair's two barriers related by its measured gap, and were 0.45 eV off for electrons and 0.53 for holes (root mean square), with the largest misses on wide gaps. Their differences between two substrates under one metal beat predicting none, though for electrons only narrowly without the gaps of over 5 eV, but those between two metals on one substrate didn't: they were 0.44 eV off against 0.38, though 70% of those measured at 0.2 eV or more had the right sign. The works were compared with those of 62 pairs, mostly from liquid drops on ceramics or glass and then raised by 28% (the median by which the solid metals' calculated surface energies exceed their liquids' measured surface tensions), and were 0.76 J/m² too high on average, most of all on nitrides, SiC and diamond, and their differences were worse than predicting none (1.04 against 0.54 J/m²). The dipole is unchecked. Where two metals' barriers were calculated to differ by 0.65 eV or more, the measured difference was typically a third of that, so a ranking of metals is the calculation's, and may not hold in real contacts. The 25 electron barriers that were calculated at 0.6 eV or less, with 1.5 eV or more for holes, were 0.5 eV too low on average. About a fifth of the library was added after this comparison: most of its magnets, ordered alloys and semimetals, every crystal of over 24 atoms, and those with Pr, Nd or a noble gas. Eleven electron barriers with those metals, seven of them Cr's, were then 0.77 eV off, or 0.43 without Cr on BN, which was 2.2 eV too low. Three more were stopped unfinished.", "properties": {"electron barrier": {"bar": "missed, with an error in a change of substrate of 0.63 eV, against a bar of 0.40 and 1.31 for predicting no change", "least_change_taken_as_resolved": "0.65 eV"}, "hole barrier": {"bar": "missed, with an error in a change of substrate of 0.80 eV, against a bar of 0.40 and 1.71 for predicting no change", "least_change_taken_as_resolved": "0.8 eV"}}, "failed": {"a barrier's change between two metals on one substrate": "an error of 0.44 eV, against a bar of 0.40 and 0.38 for predicting no change", "work of separation": "an error in a change of 1.04 J/m², against a bar of 0.45 and 0.54 for predicting no change"}}, "known_limit": "Against measurements of liquid metals on crystals with a gap, this method's works of separation did worse than predicting no change. They are those of ideal, clean faces, and can be many times the measured ones, above all on diamond, SiC and nitrides. Our DFT code often warns that a k-mesh, which is shifted off Γ, lacks the crystal's symmetry. For 107 bulk crystals with that warning, the HSE06 gaps were within 0.1 eV of VASP's. Its effect on the slabs is untested.", "warnings": ["Nothing tests how far the two crystals would react in time, or whether this interface could be grown. Other faces, endings or oxygen contents can give very different values."], "substrate": {"formula": "SrO", "space_group": "Fm-3m", "lattice_lengths_A": [5.149, 5.149, 5.149], "face": "(100)", "cells_in_the_ending": 1, "outer_planes_before_relaxing": "SrO, SrO at 2.6 Å", "on_the_relaxed_bare_face": "each element's outermost atom lies at a depth of 0.0 Å for Sr and 0.1 Å for O", "hse06_gap_eV": 4.77, "r2scan_rvv10_gap_without_spin_orbit_coupling_eV": 3.75, "spin_orbit_coupling_included": true, "bare_ionisation_energy_eV": 4.81, "bare_electron_affinity_eV": 0.04}, "film": {"formula": "Mo2GaC", "space_group": "P6_3/mmc", "lattice_lengths_A": [3.046, 3.046, 13.104], "face": "(0001)", "cells_in_the_ending": 1, "outer_planes_before_relaxing": "Mo, C at 1.2 Å, Mo at 2.3 Å", "on_the_relaxed_bare_face": "each element's outermost atom lies at a depth of 0.0 Å for Mo, 1.1 Å for C and 4.4 Å for Ga", "note": "The lattice lengths are the unstrained crystal's, and the bare levels the strained film's.", "bare_work_function_eV": 4.77}, "fit": "5 cells of Mo₂GaC(0001) on 3 of SrO(100), with [1-100] along [001], in 39.8 Å² and 82 atoms; the film is strained by +1.4% and −2.4% in the plane and +0.7% along its normal", "values": {"electron_barrier_eV": 1.42, "hole_barrier_eV": 3.36, "work_of_separation_J_per_m2": 1.1, "shortest_distance_across_A": 2.34, "interface_dipole_eV": 3.31}, "standard_errors": {}, "definitions": {"electron_barrier_eV": "The substrate's conduction edge less the Fermi level.", "hole_barrier_eV": "The Fermi level less the substrate's valence edge.", "work_of_separation_J_per_m2": "The energy to part the interface into two relaxed slabs, with the film still strained.", "shortest_distance_across_A": "The shortest distance between an atom of the substrate and one of the film.", "interface_dipole_eV": "How far joining raises the film's levels against the substrate's, from where a common vacuum level puts them."}, "search": ["the learned potential PET-MAD, with D3's dispersion, relaxed 32 placings of 2 pairs of endings, and has a work of separation of 1.52 J/m² for this one", "SrO ends, before relaxing and in one cell of its face, in SrO, SrO at 2.6 Å", "Mo₂GaC ends, before relaxing and in one cell of its face, in Mo, C at 1.2 Å, Mo at 2.3 Å"], "other_endings": ["in the same DFT with Mo₂GaC ending in Ga, Mo at 2.1 Å, which ranks 0.21 J/m² behind: electron barrier 1.68 eV, hole barrier 3.10 eV, dipole +3.00 eV and work of separation 0.89 J/m², with a bare work function of 4.72 eV for Mo₂GaC and Ga–O nearest across (its joined cell's furthest atom, of O, moved 0.80 Å)"], "bonding": "shortest distance across 2.34 Å (Mo–O, the film's atom first); contacts within 1.17 times their covalent radii and 0.7 Å of both atoms' shortest: Mo–O 5.0 per nm² at 2.34–2.37 Å, Mo–Sr 7.5 per nm² at 2.97–3.09 Å", "structure": {"cell_A": [[3.641, 3.641, 0.0], [-7.282, 3.641, 0.0], [0.0, 0.0, 43.2]], "symbols": "Sr O Sr O Sr O Sr O Sr O Sr O Sr O Sr O Sr O Sr O Sr O Sr O Sr O Sr O Sr O Sr O Sr O Sr O Sr O Sr O Sr O Ga Mo C Mo Ga Mo C Mo Ga Mo C Mo Ga Mo C Mo Ga Mo C Mo Ga Mo C Mo Ga Mo C Mo Ga Mo C Mo Ga Mo C Mo Ga Mo C Mo", "substrate_atoms": 42, "positions_from_the_learned_potential_A": [[-3.64, 3.64, 7.01], [-1.82, 5.46, 7.08], [-1.82, 5.46, 9.56], [-3.64, 3.64, 9.56], [-3.64, 3.64, 12.14], [-1.82, 5.46, 12.14], [-1.82, 5.46, 14.71], [-3.64, 3.64, 14.71], [-3.64, 3.64, 17.29], [-1.82, 5.46, 17.29], [-1.82, 5.47, 19.85], [-3.61, 3.61, 19.86], [-3.66, 3.67, 22.39], [-1.75, 5.38, 22.66], [3.64, 3.64, 7.01], [-5.46, 5.46, 7.08], [1.82, 1.82, 9.56], [-0.0, 0.0, 9.56], [0.0, 0.0, 12.14], [1.82, 1.82, 12.14], [1.82, 1.82, 14.71], [0.0, 0.0, 14.71], [0.0, 0.0, 17.29], [-5.46, 5.46, 17.29], [-5.46, 5.46, 19.83], [-3.64, 7.28, 19.89], [-7.27, 3.64, 22.51], [-5.46, 5.45, 22.2], [-0.0, 3.64, 7.01], [-1.82, 1.82, 7.08], [-1.82, 1.82, 9.56], [-0.0, 3.64, 9.56], [-0.0, 3.64, 12.14], [-1.82, 1.82, 12.14], [-1.82, 1.82, 14.71], [-0.0, 3.64, 14.71], [-0.0, 3.64, 17.29], [-1.82, 1.82, 17.29], [-1.81, 1.81, 19.84], [-0.03, 3.67, 19.86], [0.04, 3.62, 22.39], [-1.88, 1.88, 22.67], [-0.52, 1.66, 36.19], [-2.22, 2.14, 34.1], [1.91, 4.09, 32.92], [-0.5, 1.67, 31.73], [-2.18, 2.17, 29.62], [-0.6, 1.8, 27.53], [1.86, 4.18, 26.32], [-2.04, 2.05, 24.87], [-2.71, 3.84, 36.19], [-4.4, 4.32, 34.1], [-3.91, 2.63, 32.92], [-2.69, 3.86, 31.73], [-4.37, 4.35, 29.62], [-2.64, 3.8, 27.41], [-3.81, 2.6, 26.03], [-4.5, 4.4, 25.3], [0.21, 4.57, 36.19], [-1.49, 5.05, 34.1], [-1.0, 3.36, 32.92], [0.23, 4.58, 31.73], [-1.46, 5.08, 29.62], [0.17, 4.63, 27.42], [-1.03, 3.46, 26.03], [-1.58, 5.23, 24.87], [-4.89, 6.03, 36.19], [0.69, 2.87, 34.1], [-6.1, 4.82, 32.92], [-4.87, 6.04, 31.73], [0.73, 2.9, 29.62], [-4.84, 6.07, 27.59], [-6.11, 4.8, 26.61], [0.78, 2.77, 25.3], [-5.62, 3.11, 36.19], [-3.68, 7.24, 34.1], [-3.18, 5.55, 32.92], [-5.6, 3.13, 31.73], [-3.64, 7.27, 29.62], [-5.46, 3.03, 27.52], [-3.09, 5.49, 26.32], [-3.65, 7.26, 25.46]], "relaxed_positions_A": [[-3.64, 3.64, 7.01], [-1.82, 5.46, 7.08], [-1.82, 5.46, 9.56], [-3.64, 3.64, 9.56], [-3.64, 3.64, 12.14], [-1.82, 5.46, 12.14], [-1.82, 5.46, 14.71], [-3.64, 3.64, 14.71], [-3.64, 3.64, 17.29], [-1.82, 5.46, 17.29], [-1.82, 5.46, 19.88], [-3.62, 3.62, 19.85], [-3.66, 3.67, 22.4], [-1.74, 5.38, 22.58], [3.64, 3.64, 7.01], [-5.46, 5.46, 7.08], [1.82, 1.82, 9.56], [-0.0, 0.0, 9.56], [0.0, 0.0, 12.14], [1.82, 1.82, 12.14], [1.82, 1.82, 14.71], [0.0, 0.0, 14.71], [0.0, 0.0, 17.29], [-5.46, 5.46, 17.29], [-5.46, 5.46, 19.82], [-3.64, 7.28, 19.86], [-7.28, 3.64, 22.45], [-5.47, 5.46, 22.22], [-0.0, 3.64, 7.01], [-1.82, 1.82, 7.08], [-1.82, 1.82, 9.56], [-0.0, 3.64, 9.56], [0.0, 3.64, 12.14], [-1.82, 1.82, 12.14], [-1.82, 1.82, 14.71], [0.0, 3.64, 14.71], [0.0, 3.64, 17.29], [-1.82, 1.82, 17.29], [-1.82, 1.82, 19.88], [-0.02, 3.66, 19.85], [0.03, 3.62, 22.4], [-1.9, 1.9, 22.59], [-0.51, 1.67, 36.17], [-2.2, 2.15, 34.08], [1.93, 4.1, 32.91], [-0.48, 1.69, 31.71], [-2.17, 2.18, 29.61], [-0.58, 1.78, 27.53], [1.88, 4.18, 26.32], [-2.08, 2.08, 24.92], [-2.69, 3.86, 36.17], [-4.39, 4.34, 34.08], [-3.89, 2.65, 32.91], [-2.67, 3.87, 31.71], [-4.35, 4.37, 29.61], [-2.61, 3.81, 27.4], [-3.81, 2.62, 26.07], [-4.47, 4.43, 25.28], [0.22, 4.58, 36.17], [-1.47, 5.07, 34.08], [-0.98, 3.38, 32.91], [0.24, 4.6, 31.71], [-1.44, 5.1, 29.61], [0.2, 4.66, 27.4], [-0.99, 3.44, 26.09], [-1.53, 5.17, 24.94], [-4.87, 6.04, 36.17], [0.71, 2.88, 34.08], [-6.08, 4.83, 32.91], [-4.85, 6.06, 31.71], [0.75, 2.91, 29.61], [-4.87, 6.04, 27.59], [-6.11, 4.8, 26.55], [0.8, 2.78, 25.26], [-5.6, 3.13, 36.17], [-3.66, 7.25, 34.08], [-3.17, 5.56, 32.91], [-5.58, 3.14, 31.71], [-3.62, 7.28, 29.61], [-5.48, 3.03, 27.52], [-3.07, 5.51, 26.33], [-3.67, 7.24, 25.42]], "largest_force_eV_per_A": 0.075}, "run_times": ["structure search with the learned potential PET-MAD and D3 (82 atoms): 72 s on 16 vCPUs (Intel Xeon).", "r²SCAN+rVV10 potentials and edges of a bulk crystal in our DFT code (2 atoms): 6 s on 16 vCPUs (Intel Xeon).", "HSE06 band edges of a bulk crystal in our DFT code (2 atoms): 6 s on 16 vCPUs (Intel Xeon).", "r²SCAN+rVV10 relaxation of a slab in our DFT code (82 atoms): 827 s on 16 vCPUs (Intel Xeon).", "r²SCAN+rVV10 single point of a slab in our DFT code, 5 runs (40 to 82 atoms): 24 to 261 s each on 16 vCPUs (AMD EPYC, Intel Xeon).", "r²SCAN+rVV10 relaxation of a slab in our DFT code, 4 runs (40 to 82 atoms): 27 to 294 s each on 16 vCPUs (AMD EPYC, Intel Xeon)."]}